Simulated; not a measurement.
{"material": "R-3m GeSb₂Te₄(0001) on P-3m1 GeSb₄Te₇(0001)", "family": "junctions of semiconductors and insulators", "design": {"substrate": "GeSb4Te7", "film": "GeSb2Te4", "fit": 1}, "method": "Our DFT code. r²SCAN+rVV10 with PAW at 480 eV and a dipole correction, on two stoichiometric slabs that meet at one interface, in vacuum. A metal's slab is about 12 Å thick, and another's about 18 to 22 Å, or less in the densest crystals. The learned potential PET-MAD, with D3, thins the strained film, relaxes each slab's far face, and searches the placings of a few stored endings. It moves a magnetic metal, and some other magnets, only as a whole, and those thin as a usual metal does. For up to three pairs of endings, DFT then relaxes up to 6 Å on each side of the interface, with the rest of the film rigid, and the same atoms of each slab alone. The values are those of the pair with the highest work of separation less the cost of its two cuts, which is the potential's less what the bare slabs gain in DFT. Band edges are the unstrained bulk crystals' in HSE06, plus spin–orbit shifts from r²SCAN in VASP where an element is as heavy as Cu (in a magnet, only with Se, Br, Te or I). They are lined up by the atoms' potentials in each slab's middle, and followed to the interface along any field there. Where a metal's carriers enter r²SCAN's own bands, they are read just behind the relaxed atoms. The crystals were relaxed once beforehand in VASP's r²SCAN+rVV10, and PET-MAD ranked their faces.", "check_against_measurements": {"summary": "The valence offsets were compared with published measurements on 103 pairs, whatever face was measured, and the conduction offsets on 40, many of them derived from measured gaps. They were 0.91 and 0.93 eV off (root mean square). Half of the valence offsets were within 0.38 eV, but 19 missed by over 1 eV, and the worst by 3.9 eV. Sorted afterwards, those with a face that is said to be made neutral by a partly filled plane, or with a warning of a field, did no better than predicting no change, and those with a gap of over 6 eV were about 1.2 eV off. The work and the dipole are unchecked. About a fifth of the library was added after this comparison: most of its magnets, ordered alloys and semimetals, every crystal of over 24 atoms, and those with Pr, Nd or a noble gas.", "properties": {"valence offset": {"bar": "missed, with a mean error in a change of 0.92 eV, against a bar of 0.35 and 1.76 for predicting no change", "least_change_taken_as_resolved": "0.95 eV"}, "conduction offset": {"bar": "missed, with a mean error in a change of 0.70 eV, against a bar of 0.35 and 1.42 for predicting no change", "least_change_taken_as_resolved": "0.95 eV"}}}, "known_limit": "Our DFT code often warns that a k-mesh, which is shifted off Γ, lacks the crystal's symmetry. For 107 bulk crystals with that warning, the HSE06 gaps were within 0.1 eV of VASP's. Its effect on the slabs is untested.", "no_result": "The band edges of bulk GeSb₄Te₇ couldn't be calculated, so no DFT was run on the interface. The electrons did not reach self-consistency.", "run_times": ["r²SCAN+rVV10 potentials and edges of a bulk crystal in our DFT code, 2 runs (7 to 12 atoms): 17 to 18 s each on 16 vCPUs (AMD EPYC, Intel Xeon).", "HSE06 band edges of a bulk crystal in our DFT code, 2 runs (7 to 12 atoms): 31 to 36 s each on 16 vCPUs (AMD EPYC).", "structure search with the learned potential PET-MAD and D3 (26 atoms): 77 s on 16 vCPUs (AMD EPYC)."]}